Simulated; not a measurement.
{"material": "amorphous As₃₆Si₈Se₅₆", "family": "chalcogenide glasses", "design": {"Ge": 0, "As": 36, "Sb": 0, "Si": 8, "Ga": 0, "chalcogens": {"Se": 100}}, "nominal_atomic_percent": {"As": 36, "Si": 8, "Se": 56.0}, "method": "One small cell of this glass, which a learned potential quenched from the melt. r²SCAN-D3 in the DFT code relaxed the atoms without spin, in a cell whose volume the potential had set, and HSE06 was run on the result. A gap lies between a cell's highest filled and lowest empty levels at Γ. The gap without tail states leaves about four orbitals per hundred atoms out of each band. The formation energy is from the elements' crystals, with no correction. The quench is many orders of magnitude faster than any real melt's, and the glass has no hydrogen or pores, so a deposited film may be denser or lighter. This composition may crystallise or unmix when it is really melted. In tests r²SCAN-D3 lowered the potential's resting cells by 20 to 75 meV/atom, so the potential's structures are approximate.", "check_against_measurements": "None of these values has been checked against measurements.", "atoms_in_the_cell": {"As": 28, "Se": 44, "Si": 6}, "shows_crystalline_order": false, "formation_energy_ev_per_atom": -0.115, "r2scan_gap_ev": 1.429, "r2scan_gap_without_tail_states_ev": 1.844, "hse06_gap_ev": 1.951, "hse06_gap_without_tail_states_ev": 2.367, "relaxation": {"converged": true, "steps": 29, "energy_change_ev": -1.874, "largest_force_left_ev_per_angstrom": 0.03}, "structure_from_the_learned_potential": {"cubic_cell_side_angstrom": 13.414, "positions_angstrom": {"As": [[9.185, 4.455, 8.254], [2.404, 5.751, 6.316], [4.693, 5.489, 5.312], [10.814, 1.182, 9.95], [8.363, 11.207, 4.897], [1.895, 3.37, 6.904], [12.184, 2.005, 0.349], [5.283, 6.621, 8.565], [0.612, 7.679, 10.882], [13.094, 4.326, 0.113], [2.192, 8.984, 5.921], [0.185, 12.473, 1.186], [4.67, 3.366, 12.854], [12.821, 3.817, 3.523], [5.055, 3.052, 1.928], [4.82, 8.671, 10.036], [7.58, 8.643, 0.533], [9.142, 7.864, 6.927], [12.092, 12.458, 9.434], [4.148, 1.153, 5.979], [1.959, 10.728, 9.032], [7.395, 1.146, 8.58], [11.219, 4.724, 11.895], [9.724, 10.163, 7.868], [7.45, 0.814, 11.081], [1.399, 3.936, 11.765], [2.609, 1.909, 12.681], [0.993, 1.267, 9.336]], "Se": [[5.454, 12.842, 11.02], [11.242, 5.675, 3.28], [7.137, 9.302, 10.415], [9.69, 1.103, 7.817], [1.845, 2.034, 1.433], [13.381, 13.328, 7.62], [3.184, 5.257, 12.732], [5.555, 7.493, 6.327], [6.307, 0.994, 1.532], [0.593, 8.455, 4.157], [12.123, 11.389, 12.982], [4.222, 10.187, 8.285], [12.188, 3.472, 5.854], [0.605, 9.185, 7.737], [9.973, 6.378, 13.173], [6.194, 2.105, 5.126], [8.971, 0.035, 4.155], [10.793, 10.774, 5.848], [0.267, 7.398, 13.298], [7.666, 11.249, 7.212], [8.591, 6.698, 8.975], [1.926, 9.662, 11.22], [7.33, 8.092, 2.914], [5.713, 7.159, 13.388], [12.565, 11.88, 3.32], [0.284, 13.146, 11.101], [10.079, 2.814, 12.815], [3.931, 6.373, 3.19], [7.044, 4.423, 2.147], [2.443, 2.397, 4.766], [11.416, 7.071, 6.767], [12.531, 2.819, 9.498], [3.986, 2.637, 7.861], [7.122, 3.499, 9.067], [10.865, 9.736, 0.73], [6.393, 10.759, 0.46], [11.779, 8.556, 10.593], [11.46, 2.035, 2.647], [8.889, 12.296, 11.36], [2.387, 11.304, 5.219], [1.928, 10.797, 1.461], [8.661, 4.611, 5.879], [5.865, 11.777, 4.162], [2.912, 6.175, 8.612]], "Si": [[6.891, 11.194, 11.681], [11.524, 8.002, 12.798], [1.02, 10.595, 3.541], [10.821, 5.267, 5.478], [6.745, 0.38, 3.719], [5.958, 6.435, 2.132]]}}, "structure_relaxed_by_dft": {"cubic_cell_side_angstrom": 13.414, "positions_angstrom": {"As": [[9.268, 4.424, 8.312], [2.473, 5.679, 6.219], [4.764, 5.396, 5.21], [10.747, 1.16, 10.015], [7.952, 10.791, 4.404], [2.011, 3.234, 6.809], [11.493, 2.387, 13.22], [5.547, 6.485, 8.457], [0.918, 8.154, 11.065], [12.828, 4.468, 0.0], [2.279, 8.819, 6.227], [13.402, 12.952, 1.808], [4.334, 3.231, 13.047], [12.555, 3.771, 2.983], [4.921, 2.812, 2.041], [4.907, 8.506, 9.885], [7.338, 8.565, 0.207], [9.601, 7.522, 6.771], [12.179, 12.598, 9.44], [4.368, 0.914, 6.155], [2.158, 10.864, 8.989], [7.403, 1.207, 8.602], [11.175, 5.462, 11.833], [10.227, 9.924, 7.18], [7.428, 0.84, 11.099], [1.335, 4.073, 11.923], [2.298, 1.815, 12.555], [0.894, 1.654, 9.254]], "Se": [[5.348, 12.937, 11.032], [11.118, 5.71, 3.327], [7.115, 9.416, 10.375], [9.673, 1.026, 7.879], [1.28, 1.532, 1.298], [13.359, 0.183, 7.602], [2.846, 5.077, 0.118], [5.694, 7.374, 6.247], [6.145, 0.829, 1.459], [0.742, 8.401, 4.37], [12.305, 12.126, 13.203], [4.366, 10.115, 8.231], [12.411, 3.107, 5.37], [0.699, 9.117, 8.088], [10.335, 7.031, 0.069], [6.273, 1.865, 5.011], [8.895, 12.919, 3.682], [10.881, 9.821, 4.847], [0.603, 7.941, 0.091], [7.947, 10.727, 6.836], [8.712, 6.776, 8.887], [2.174, 10.176, 11.309], [7.522, 7.847, 2.552], [5.506, 7.006, 13.234], [12.279, 11.699, 4.67], [0.574, 13.309, 10.907], [9.616, 3.744, 12.438], [4.014, 6.486, 3.183], [6.894, 4.259, 2.109], [2.407, 1.75, 4.95], [11.768, 6.422, 7.022], [12.302, 2.963, 9.67], [4.191, 2.738, 7.731], [7.159, 3.596, 9.09], [11.07, 10.388, 0.865], [6.054, 10.629, 0.389], [12.058, 9.002, 10.811], [11.01, 2.111, 2.179], [8.747, 12.282, 11.586], [2.467, 11.19, 5.68], [1.683, 11.28, 2.119], [8.868, 4.408, 5.92], [5.663, 11.636, 4.203], [3.083, 5.945, 8.507]], "Si": [[6.705, 11.244, 11.725], [11.889, 8.631, 13.052], [0.881, 10.64, 4.151], [11.046, 4.931, 5.451], [6.71, 0.134, 3.582], [5.951, 6.313, 1.957]]}}, "run_times": ["a learned potential's quench at 0.5 K/ps in LAMMPS, 4 melts to a run, 4 runs (400 atoms): 5,688 to 6,184 s each on 4 vCPUs (AMD EPYC).", "a learned potential's quench of 6 small cells in LAMMPS (78 atoms): 211 s on 4 vCPUs (AMD EPYC).", "r²SCAN-D3 relaxation, 6 runs (78 to 83 atoms): 204 to 625 s each on 16 vCPUs (AMD EPYC).", "r²SCAN-D3 single point, 6 runs (78 to 83 atoms): 16 to 50 s each on 16 vCPUs (AMD EPYC, Intel Xeon).", "HSE06 single point, 6 runs (78 to 83 atoms): 30 to 94 s each on 16 vCPUs (AMD EPYC, Intel Xeon)."]}